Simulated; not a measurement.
{"material": "Ia-3 Lu₂O₃(110) on R-3 BaSnF₆(01-12)", "family": "junctions of semiconductors and insulators", "design": {"substrate": "BaSnF6", "film": "Lu2O3", "fit": 1}, "method": "One abrupt interface between two stoichiometric slabs in vacuum, at 0 K, with the film strained to the substrate. Indices are on the axes of each space group's standard setting. Each crystal was relaxed beforehand in r²SCAN+rVV10 in VASP. The learned potential PET-MAD ranked its faces and endings, and with D3 chose the arrangement, and but for magnetic metals and some other magnets set the film's thinning and inner displacements and each slab's far face, which DFT holds as they are. r²SCAN+rVV10 in our DFT code (PAW, 480 eV, dipole correction) relaxed up to 6 Å on each side of the interface, and the same atoms of each slab alone, for up to three pairs of endings. The values are those of the pair with the highest work of separation less the cost of its two cuts, which is the potential's less what the bare slabs gain in DFT. Band edges are those of the unstrained bulk crystals in HSE06, plus any spin–orbit shift from r²SCAN in VASP, lined up by the atoms' potentials in each slab's middle, and followed to the interface along any field there.", "check_against_measurements": {"summary": "The valence offsets were compared with published measurements on 103 pairs, whatever face was measured, and the conduction offsets on 40, many of them derived from measured gaps. They were 0.91 and 0.93 eV off (root mean square). Half of the valence offsets were within 0.38 eV, but 19 missed by over 1 eV, and the worst by 3.9 eV. Sorted afterwards, those with a face that is said to be made neutral by a partly filled plane, or with a warning of a field, did no better than predicting no change, and those with a gap of over 6 eV were about 1.2 eV off. The work and the dipole are unchecked. About a fifth of the library was added after this comparison: most of its magnets, ordered alloys and semimetals, every crystal of over 24 atoms, and those with Pr, Nd or a noble gas.", "properties": {"valence offset": {"bar": "missed, with a mean error in a change of 0.92 eV, against a bar of 0.35 and 1.76 for predicting no change", "least_change_taken_as_resolved": "0.95 eV"}, "conduction offset": {"bar": "missed, with a mean error in a change of 0.70 eV, against a bar of 0.35 and 1.42 for predicting no change", "least_change_taken_as_resolved": "0.95 eV"}}}, "warnings": ["The 4f electrons of Lu are held in the core, as for a trivalent atom, by pslibrary's PAW files with an added f projector that was set by agreement with VASP.", "Only those faces of Lu₂O₃ that have small cells were tried, so it may have one of lower energy.", "Nothing tests how far the two crystals would react in time, or whether this interface could be grown. Other faces, endings or oxygen contents can give very different values."], "caution": "Some of these results are doubtful; see the notes after them.", "substrate": {"formula": "BaSnF6", "space_group": "R-3", "face": "(01-12)", "cells_in_the_ending": 1, "outer_planes_before_relaxing": "F, F at 0.9 Å, F at 1.3 Å, BaSn at 1.8 Å", "on_the_relaxed_bare_face": "each element's outermost atom lies at a depth of 0.0 Å for F, 1.6 Å for Sn and 1.9 Å for Ba", "hse06_gap_eV": 7.75, "r2scan_rvv10_gap_without_spin_orbit_coupling_eV": 6.27, "spin_orbit_coupling_included": true, "bare_ionisation_energy_eV": 11.05, "bare_electron_affinity_eV": 3.3}, "film": {"formula": "Lu2O3", "space_group": "Ia-3", "face": "(110)", "cells_in_the_ending": 1, "outer_planes_before_relaxing": "LuO₃, Lu₃O₂ at 0.4 Å, O at 0.6 Å, Lu₃O₃ at 2.0 Å", "on_the_relaxed_bare_face": "each element's outermost atom lies at a depth of 0.0 Å for O and 0.2 Å for Lu", "note": "The lattice lengths are the unstrained crystal's, and the bare levels the strained film's.", "hse06_gap_eV": 5.72, "r2scan_rvv10_gap_without_spin_orbit_coupling_eV": 4.64, "spin_orbit_coupling_included": true, "bare_ionisation_energy_eV": 6.12, "bare_electron_affinity_eV": 0.41}, "fit": "1 cell of Lu₂O₃(110) on 2 of BaSnF₆(01-12), with [1-11] along [2-201], in 71.4 Å² and 196 atoms; the film is strained by +1.1% and −4.7% in the plane and +2.0% along its normal", "values": {"valence_offset_eV": 3.22, "conduction_offset_eV": 1.19, "work_of_separation_J_per_m2": 1.71, "shortest_distance_across_A": 2.0, "interface_dipole_eV": -1.7, "alignment": "staggered (type II), with the lower conduction edge in BaSnF₆ and the higher valence edge in Lu₂O₃"}, "standard_errors": {}, "definitions": {"valence_offset_eV": "The film's valence edge less the substrate's.", "conduction_offset_eV": "The film's conduction edge less the substrate's.", "work_of_separation_J_per_m2": "The energy to part the interface into two relaxed slabs, with the film still strained.", "shortest_distance_across_A": "The shortest distance between an atom of the substrate and one of the film.", "interface_dipole_eV": "How far joining raises the film's levels against the substrate's, from where a common vacuum level puts them."}, "search": ["the learned potential PET-MAD, with D3's dispersion, relaxed 64 placings of 2 pairs of endings, and has a work of separation of 1.67 J/m² for this one", "BaSnF₆ ends, before relaxing and in one cell of its face, in F, F at 0.9 Å, F at 1.3 Å, BaSn at 1.8 Å", "Lu₂O₃ ends, before relaxing and in one cell of its face, in LuO₃, Lu₃O₂ at 0.4 Å, O at 0.6 Å, Lu₃O₃ at 2.0 Å"], "other_endings": ["in the same DFT with Lu₂O₃ ending in Lu₃O₃, LuO₃ at 0.4 Å, LuO₃ at 1.8 Å, Lu₃O₂ at 2.2 Å, which ranks 0.18 J/m² behind: valence offset +3.93 eV, conduction offset +1.90 eV, dipole −1.21 eV and work of separation 1.53 J/m², with a bare ionisation energy of 5.91 eV for Lu₂O₃ and O–Sn nearest across (its joined cell's furthest atom, of F, moved 2.47 Å; less sure, for a rearranged joined cell and the start of a reaction or of mixing)"], "bonding": "shortest distance across 2.00 Å (O–Sn, the film's atom first); contacts within 1.17 times their covalent radii and 0.7 Å of both atoms' shortest: O–Sn 4.2 per nm² at 2.00–2.09 Å, Lu–F 11.2 per nm² at 2.12–2.58 Å, O–Ba 2.8 per nm² at 2.67–2.96 Å", "structure": {"cell_A": [[4.88, 7.32, 0.0], [-4.88, 7.32, 0.0], [0.0, 0.0, 50.4]], "symbols": "F F F Ba Sn F F F F F F Ba Sn F F F F F F Ba Sn F F F F F F Ba Sn F F F F F F Ba Sn F F F F F F Ba Sn F F F F F F Ba Sn F F F F F F Ba Sn F F F F F F Ba Sn F F F F F F Ba Sn F F F F F F Ba Sn F F F F F F Ba Sn F F F Lu O O O Lu Lu O O O Lu O Lu O O Lu Lu O O Lu O Lu O O O Lu Lu O O O Lu O Lu O O Lu Lu O O Lu O Lu O O O Lu Lu O O O Lu O Lu O O Lu Lu O O Lu O Lu O O O Lu Lu O O O Lu O Lu O O Lu Lu O O Lu O Lu O O O Lu Lu O O O Lu O Lu O O Lu Lu O O Lu O", "substrate_atoms": 96, "positions_from_the_learned_potential_A": [[3.31, 6.94, 6.56], [0.23, 1.64, 7.55], [0.68, 5.9, 7.83], [1.84, 3.64, 8.51], [4.23, 7.31, 8.21], [-2.17, 8.46, 8.87], [3.2, 5.86, 9.19], [-0.69, 10.63, 9.76], [0.08, 0.35, 10.03], [0.94, 5.15, 10.73], [1.54, 2.56, 11.06], [-2.43, 7.31, 11.48], [-0.02, 10.98, 11.6], [-1.6, 12.06, 12.08], [-0.95, 9.48, 12.45], [-0.07, 14.22, 12.93], [0.68, 4.08, 13.39], [-3.32, 8.82, 13.87], [2.18, 6.23, 14.23], [-1.83, 10.98, 14.75], [-4.27, 7.32, 14.75], [-0.97, 8.41, 15.26], [-0.34, 13.14, 15.62], [0.54, 3.24, 16.1], [-3.59, 7.74, 16.56], [2.17, 5.16, 17.04], [-2.09, 9.89, 17.4], [-1.22, 7.32, 17.91], [1.22, 3.66, 17.91], [-0.36, 12.07, 18.43], [0.27, 2.16, 18.79], [1.15, 6.9, 19.27], [1.9, 4.08, 19.73], [-2.09, 8.85, 20.19], [3.41, 6.24, 20.67], [-0.66, 10.96, 21.03], [-3.02, 7.33, 21.04], [0.34, 1.12, 21.66], [0.86, 5.74, 21.83], [-2.13, 10.47, 23.34], [-2.18, 7.68, 22.76], [0.07, 11.45, 23.57], [0.55, 9.38, 25.23], [-0.13, 14.11, 24.13], [-1.07, 10.65, 25.03], [2.71, 5.13, 25.16], [-1.8, 8.71, 25.13], [0.26, 11.86, 25.98], [-1.57, 6.94, 6.56], [0.23, 8.96, 7.55], [0.68, 13.22, 7.83], [1.84, 10.96, 8.51], [-0.65, 7.31, 8.21], [2.71, 8.46, 8.87], [-1.68, 5.86, 9.19], [-0.69, 3.31, 9.76], [0.08, 7.67, 10.03], [0.94, 12.47, 10.73], [1.54, 9.88, 11.06], [2.45, 7.31, 11.48], [-0.02, 3.66, 11.6], [-1.6, 4.74, 12.08], [-0.95, 2.16, 12.45], [-0.07, 6.9, 12.93], [0.68, 11.4, 13.39], [1.56, 8.82, 13.87], [-2.7, 6.23, 14.23], [-1.83, 3.66, 14.75], [0.61, 7.32, 14.75], [3.91, 8.41, 15.26], [-0.34, 5.82, 15.62], [0.54, 10.56, 16.1], [1.29, 7.74, 16.56], [-2.71, 5.16, 17.04], [2.79, 9.89, 17.4], [3.66, 7.32, 17.91], [1.22, 10.98, 17.91], [-0.36, 4.75, 18.43], [0.27, 9.48, 18.79], [-3.73, 6.9, 19.27], [1.9, 11.4, 19.73], [2.77, 8.84, 20.34], [-1.44, 6.23, 20.55], [-0.65, 3.63, 21.16], [1.8, 7.31, 21.08], [0.34, 8.49, 21.69], [0.98, 13.07, 21.82], [-1.99, 3.15, 23.68], [2.45, 7.5, 22.94], [0.19, 4.34, 23.86], [0.59, 1.86, 24.57], [-0.1, 6.92, 24.19], [-0.78, 3.22, 25.25], [-2.63, 6.02, 24.74], [3.23, 8.58, 25.51], [-0.62, 5.26, 26.04], [-0.42, 11.02, 43.78], [0.23, 4.99, 43.79], [-3.84, 8.87, 43.84], [3.21, 5.43, 43.77], [-0.19, 14.35, 43.61], [-0.23, 7.0, 43.55], [3.24, 8.53, 43.46], [1.04, 12.44, 43.56], [0.36, 9.03, 43.65], [-0.49, 3.03, 43.39], [-1.73, 7.07, 42.16], [1.88, 4.96, 42.2], [-1.5, 10.56, 42.05], [-2.08, 3.49, 41.89], [1.85, 8.89, 41.94], [-2.97, 8.84, 41.89], [0.95, 6.88, 41.8], [-4.42, 7.15, 41.59], [-2.99, 5.39, 41.6], [0.62, 3.23, 41.55], [-0.56, 7.26, 40.2], [3.27, 8.61, 40.11], [2.72, 5.27, 40.15], [0.6, 9.16, 40.05], [-0.92, 10.68, 39.96], [-0.89, 3.33, 39.98], [0.6, 12.19, 39.89], [-2.12, 8.75, 39.83], [-1.57, 5.4, 39.82], [4.3, 6.77, 39.74], [0.6, 3.43, 38.42], [1.86, 8.61, 38.35], [0.43, 6.88, 38.33], [-3.91, 7.15, 38.19], [1.87, 5.18, 38.11], [-3.01, 5.18, 38.11], [-2.11, 3.21, 38.04], [-1.58, 10.8, 37.89], [-3.01, 9.07, 37.87], [3.14, 6.94, 37.8], [-0.58, 3.59, 36.51], [0.45, 12.29, 36.4], [0.98, 8.92, 36.4], [-1.74, 5.49, 36.35], [-0.24, 7.02, 36.27], [4.63, 7.02, 36.26], [-1.75, 8.53, 36.18], [0.97, 5.1, 36.13], [0.45, 1.75, 36.12], [-0.57, 10.43, 36.02], [3.13, 7.08, 34.73], [-3.0, 4.96, 34.66], [-1.58, 3.21, 34.64], [-2.09, 10.81, 34.49], [-3.01, 8.84, 34.42], [1.87, 8.84, 34.42], [-3.93, 6.87, 34.34], [0.43, 7.16, 34.2], [1.86, 5.41, 34.18], [0.61, 10.6, 34.11], [4.3, 7.25, 32.82], [-1.6, 8.61, 32.71], [-2.11, 5.26, 32.71], [0.61, 1.84, 32.66], [-0.91, 3.35, 32.57], [-0.9, 10.67, 32.57], [0.6, 4.87, 32.49], [2.76, 8.76, 32.43], [3.29, 5.4, 32.43], [-0.57, 6.77, 32.32], [0.57, 10.76, 31.02], [-3.02, 8.6, 30.91], [-4.49, 6.88, 30.91], [0.98, 7.15, 30.81], [-3.03, 5.2, 30.7], [1.87, 5.17, 30.69], [-2.1, 10.52, 30.61], [-1.58, 3.49, 30.5], [1.85, 9.09, 30.49], [-1.72, 6.93, 30.45], [-0.6, 10.94, 29.02], [0.44, 4.93, 28.99], [0.95, 1.61, 28.96], [3.1, 5.46, 28.87], [4.62, 7.0, 28.76], [-0.23, 7.01, 28.84], [3.08, 8.56, 28.76], [1.01, 12.38, 28.72], [0.4, 9.09, 28.75], [-0.6, 3.08, 28.62], [-1.86, 7.17, 27.62], [1.74, 4.98, 27.21], [-1.64, 10.53, 27.01], [-2.06, 3.44, 26.89], [1.72, 8.89, 27.06], [-3.08, 8.72, 26.9], [1.1, 6.94, 27.0], [-4.45, 7.1, 26.76], [-2.85, 5.52, 26.8], [0.57, 3.19, 26.74]], "relaxed_positions_A": [[3.31, 6.94, 6.56], [0.23, 1.64, 7.55], [0.68, 5.9, 7.83], [1.84, 3.64, 8.51], [4.23, 7.31, 8.21], [-2.17, 8.46, 8.87], [3.2, 5.86, 9.19], [-0.69, 10.63, 9.76], [0.08, 0.35, 10.03], [0.94, 5.15, 10.73], [1.54, 2.56, 11.06], [-2.43, 7.31, 11.48], [-0.02, 10.98, 11.6], [-1.6, 12.06, 12.08], [-0.95, 9.48, 12.45], [-0.07, 14.22, 12.93], [0.68, 4.08, 13.39], [-3.32, 8.82, 13.87], [2.18, 6.23, 14.23], [-1.83, 10.98, 14.75], [-4.27, 7.32, 14.75], [-0.97, 8.41, 15.26], [-0.34, 13.14, 15.62], [0.54, 3.24, 16.1], [-3.59, 7.74, 16.56], [2.17, 5.16, 17.04], [-2.09, 9.89, 17.4], [-1.22, 7.32, 17.91], [1.22, 3.66, 17.91], [-0.36, 12.07, 18.43], [0.27, 2.16, 18.79], [1.15, 6.9, 19.27], [1.9, 4.08, 19.73], [-2.07, 8.83, 20.16], [3.4, 6.24, 20.63], [-0.68, 10.97, 21.08], [-3.01, 7.32, 21.04], [0.35, 1.12, 21.58], [0.84, 5.77, 21.82], [-2.15, 10.56, 23.34], [-2.14, 7.69, 22.73], [0.07, 11.41, 23.57], [0.5, 9.4, 25.31], [-0.1, 14.14, 24.18], [-1.1, 10.69, 25.05], [2.67, 5.16, 25.16], [-1.91, 8.79, 25.1], [0.25, 11.94, 25.95], [-1.57, 6.94, 6.56], [0.23, 8.96, 7.55], [0.68, 13.22, 7.83], [1.84, 10.96, 8.51], [-0.65, 7.31, 8.21], [2.71, 8.46, 8.87], [-1.68, 5.86, 9.19], [-0.69, 3.31, 9.76], [0.08, 7.67, 10.03], [0.94, 12.47, 10.73], [1.54, 9.88, 11.06], [2.45, 7.31, 11.48], [-0.02, 3.66, 11.6], [-1.6, 4.74, 12.08], [-0.95, 2.16, 12.45], [-0.07, 6.9, 12.93], [0.68, 11.4, 13.39], [1.56, 8.82, 13.87], [-2.7, 6.23, 14.23], [-1.83, 3.66, 14.75], [0.61, 7.32, 14.75], [3.91, 8.41, 15.26], [-0.34, 5.82, 15.62], [0.54, 10.56, 16.1], [1.29, 7.74, 16.56], [-2.71, 5.16, 17.04], [2.79, 9.89, 17.4], [3.66, 7.32, 17.91], [1.22, 10.98, 17.91], [-0.36, 4.75, 18.43], [0.27, 9.48, 18.79], [-3.73, 6.9, 19.27], [1.9, 11.4, 19.73], [2.78, 8.84, 20.31], [-1.44, 6.22, 20.51], [-0.68, 3.63, 21.3], [1.8, 7.31, 21.08], [0.36, 8.52, 21.68], [0.99, 13.07, 21.82], [-2.07, 3.17, 23.69], [2.48, 7.5, 22.93], [0.07, 4.43, 23.8], [0.41, 1.96, 24.24], [-0.1, 6.97, 24.29], [-0.8, 3.23, 25.21], [-2.59, 5.98, 24.73], [3.21, 8.57, 25.5], [-0.58, 5.22, 26.06], [-0.41, 11.02, 43.69], [0.24, 4.99, 43.69], [-3.82, 8.88, 43.75], [3.22, 5.43, 43.68], [-0.18, 14.35, 43.52], [-0.21, 7.01, 43.46], [3.25, 8.53, 43.37], [1.06, 12.45, 43.46], [0.37, 9.04, 43.56], [-0.48, 3.03, 43.3], [-1.71, 7.08, 42.07], [1.89, 4.97, 42.11], [-1.49, 10.57, 41.96], [-2.07, 3.5, 41.79], [1.87, 8.89, 41.85], [-2.95, 8.85, 41.8], [0.96, 6.89, 41.71], [-4.4, 7.15, 41.5], [-2.98, 5.4, 41.51], [0.63, 3.24, 41.45], [-0.55, 7.27, 40.1], [3.29, 8.62, 40.02], [2.74, 5.28, 40.05], [0.61, 9.16, 39.96], [-0.9, 10.68, 39.87], [-0.88, 3.34, 39.89], [0.62, 12.19, 39.8], [-2.11, 8.75, 39.74], [-1.56, 5.41, 39.73], [4.31, 6.78, 39.65], [0.61, 3.43, 38.33], [1.88, 8.61, 38.26], [0.45, 6.88, 38.24], [-3.9, 7.16, 38.09], [1.88, 5.19, 38.02], [-3.0, 5.19, 38.02], [-2.09, 3.22, 37.95], [-1.56, 10.81, 37.8], [-2.99, 9.08, 37.78], [3.15, 6.94, 37.71], [-0.57, 3.6, 36.42], [0.46, 12.29, 36.31], [0.99, 8.93, 36.31], [-1.73, 5.5, 36.26], [-0.22, 7.02, 36.17], [4.65, 7.02, 36.17], [-1.74, 8.53, 36.09], [0.98, 5.1, 36.04], [0.47, 1.76, 36.03], [-0.55, 10.44, 35.93], [3.14, 7.09, 34.64], [-2.99, 4.96, 34.56], [-1.56, 3.21, 34.55], [-2.08, 10.82, 34.4], [-3.0, 8.85, 34.33], [1.88, 8.85, 34.33], [-3.92, 6.88, 34.25], [0.44, 7.16, 34.1], [1.87, 5.41, 34.09], [0.62, 10.61, 34.01], [4.31, 7.26, 32.72], [-1.58, 8.62, 32.62], [-2.1, 5.27, 32.62], [0.62, 1.84, 32.56], [-0.9, 3.35, 32.48], [-0.89, 10.67, 32.48], [0.61, 4.88, 32.39], [2.77, 8.77, 32.34], [3.3, 5.4, 32.34], [-0.55, 6.78, 32.23], [0.59, 10.78, 30.93], [-3.0, 8.6, 30.87], [-4.45, 6.89, 30.83], [1.0, 7.15, 30.73], [-3.01, 5.21, 30.64], [1.89, 5.18, 30.64], [-2.08, 10.53, 30.54], [-1.59, 3.49, 30.42], [1.86, 9.1, 30.43], [-1.71, 6.93, 30.37], [-0.57, 10.96, 29.0], [0.45, 4.92, 28.93], [0.95, 1.62, 28.94], [3.11, 5.47, 28.83], [4.62, 7.0, 28.73], [-0.2, 7.01, 28.81], [3.1, 8.57, 28.72], [1.01, 12.41, 28.67], [0.41, 9.1, 28.69], [-0.58, 3.07, 28.57], [-1.78, 7.14, 27.52], [1.73, 4.97, 27.19], [-1.63, 10.57, 27.01], [-2.06, 3.44, 26.87], [1.75, 8.87, 27.05], [-2.99, 8.73, 27.0], [1.14, 6.93, 26.97], [-4.36, 7.16, 26.75], [-2.84, 5.51, 26.78], [0.59, 3.12, 26.65]], "largest_force_eV_per_A": 0.042}, "notes_on_the_results": {"known_limit": "Where our DFT code holds a lanthanide's 4f shell in the core, it uses pslibrary's PAW files with an added f projector. That projector was set by agreement with VASP, so a repeat in VASP isn't wholly independent. ", "warnings": ["The joined cell has rearranged, moving an atom of F in BaSnF₆ by 2.1 Å, and another search could end elsewhere.", "The crystals have begun to react or mix, and the values include that. These atoms have lost at least half of their shortest bonds to their own crystal, and are bonded to the other: 1 F of BaSnF₆ (from Sn to Lu)."]}, "run_times": ["structure search with the learned potential PET-MAD and D3 (196 atoms): 920 s on 16 vCPUs (AMD EPYC).", "r²SCAN+rVV10 potentials and edges of a bulk crystal in our DFT code (8 atoms): 6 s on 16 vCPUs (AMD EPYC).", "HSE06 band edges of a bulk crystal in our DFT code (8 atoms): 8 s on 16 vCPUs (AMD EPYC).", "r²SCAN+rVV10 potentials and edges of a bulk crystal in our DFT code (40 atoms): 13 s on 16 vCPUs (AMD EPYC).", "HSE06 band edges of a bulk crystal in our DFT code (40 atoms): 102 s on 60 vCPUs (AMD EPYC).", "r²SCAN+rVV10 relaxation of a slab in our DFT code, 6 runs (100 to 196 atoms): 342 to 4,545 s each on 16 vCPUs (Intel Xeon).", "r²SCAN+rVV10 single point of a slab in our DFT code, 2 runs (196 atoms): 715 to 782 s each on 60 vCPUs (Intel Xeon).", "r²SCAN+rVV10 relaxation of a slab in our DFT code (96 atoms): 91 s on 16 vCPUs (Intel Xeon).", "r²SCAN+rVV10 single point of a slab in our DFT code (96 atoms): 133 s on 16 vCPUs (Intel Xeon).", "r²SCAN+rVV10 single point of a slab in our DFT code, 2 runs (100 atoms): 306 to 519 s each on 16 vCPUs (Intel Xeon)."]}